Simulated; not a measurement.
{"material": "4H SiC(11-20) on Fm-3m KF(100)", "family": "junctions of semiconductors and insulators", "design": {"substrate": "KF", "film": "SiC 4H", "fit": 1}, "method": "One abrupt interface between two stoichiometric slabs in vacuum, at 0 K, with the film strained to the substrate. Indices are on the axes of each space group's standard setting. Each crystal was relaxed beforehand in r²SCAN+rVV10 in VASP. The learned potential PET-MAD ranked its faces and endings, and with D3 chose the arrangement, and but for magnetic metals and some other magnets set the film's thinning and inner displacements and each slab's far face, which DFT holds as they are. r²SCAN+rVV10 in our DFT code (PAW, 480 eV, dipole correction) relaxed up to 6 Å on each side of the interface, and the same atoms of each slab alone, for up to three pairs of endings. The values are those of the pair with the highest work of separation less the cost of its two cuts, which is the potential's less what the bare slabs gain in DFT. Band edges are those of the unstrained bulk crystals in HSE06, plus any spin–orbit shift from r²SCAN in VASP, lined up by the atoms' potentials in each slab's middle, and followed to the interface along any field there.", "check_against_measurements": {"summary": "The valence offsets were compared with published measurements on 103 pairs, whatever face was measured, and the conduction offsets on 40, many of them derived from measured gaps. They were 0.91 and 0.93 eV off (root mean square). Half of the valence offsets were within 0.38 eV, but 19 missed by over 1 eV, and the worst by 3.9 eV. Sorted afterwards, those with a face that is said to be made neutral by a partly filled plane, or with a warning of a field, did no better than predicting no change, and those with a gap of over 6 eV were about 1.2 eV off. The work and the dipole are unchecked. About a fifth of the library was added after this comparison: most of its magnets, ordered alloys and semimetals, every crystal of over 24 atoms, and those with Pr, Nd or a noble gas.", "properties": {"valence offset": {"bar": "missed, with a mean error in a change of 0.92 eV, against a bar of 0.35 and 1.76 for predicting no change", "least_change_taken_as_resolved": "0.95 eV"}, "conduction offset": {"bar": "missed, with a mean error in a change of 0.70 eV, against a bar of 0.35 and 1.42 for predicting no change", "least_change_taken_as_resolved": "0.95 eV"}}}, "known_limit": "Our DFT code often warns that a k-mesh, which is shifted off Γ, lacks the crystal's symmetry. For 107 bulk crystals with that warning, the HSE06 gaps were within 0.1 eV of VASP's. Its effect on the slabs is untested.", "warnings": ["Nothing tests how far the two crystals would react in time, or whether this interface could be grown. Other faces, endings or oxygen contents can give very different values."], "caution": "Some of these results are doubtful; see the notes after them.", "substrate": {"formula": "KF", "space_group": "Fm-3m", "lattice_lengths_A": [5.277, 5.277, 5.277], "face": "(100)", "cells_in_the_ending": 1, "outer_planes_before_relaxing": "KF, KF at 2.6 Å", "on_the_relaxed_bare_face": "each element's outermost atom lies at a depth of 0.0 Å for K and 0.0 Å for F", "hse06_gap_eV": 8.4, "r2scan_rvv10_gap_without_spin_orbit_coupling_eV": 6.93, "spin_orbit_coupling_included": false, "bare_ionisation_energy_eV": 7.68, "bare_electron_affinity_eV": -0.72}, "film": {"formula": "SiC", "space_group": "P6_3mc (4H)", "lattice_lengths_A": [3.074, 3.074, 10.063], "face": "(11-20)", "cells_in_the_ending": 1, "outer_planes_before_relaxing": "Si₄C₄, Si₄C₄ at 1.5 Å", "on_the_relaxed_bare_face": "each element's outermost atom lies at a depth of 0.0 Å for C and 0.2 Å for Si", "note": "The lattice lengths are the unstrained crystal's, and the bare levels the strained film's.", "hse06_gap_eV": 3.14, "r2scan_rvv10_gap_without_spin_orbit_coupling_eV": 2.57, "spin_orbit_coupling_included": false, "bare_ionisation_energy_eV": 6.73, "bare_electron_affinity_eV": 3.59}, "fit": "1 cell of SiC(11-20) on 4 of KF(100), with [1-100] along [001], in 55.7 Å² and 152 atoms; the film is strained by +4.9% and −0.9% in the plane and −0.2% along its normal", "values": {"valence_offset_eV": 5.76, "conduction_offset_eV": 0.51, "work_of_separation_J_per_m2": 1.01, "shortest_distance_across_A": 1.73, "interface_dipole_eV": 4.81, "alignment": "staggered (type II), with the lower conduction edge in KF and the higher valence edge in SiC"}, "standard_errors": {}, "definitions": {"valence_offset_eV": "The film's valence edge less the substrate's.", "conduction_offset_eV": "The film's conduction edge less the substrate's.", "work_of_separation_J_per_m2": "The energy to part the interface into two relaxed slabs, with the film still strained.", "shortest_distance_across_A": "The shortest distance between an atom of the substrate and one of the film.", "interface_dipole_eV": "How far joining raises the film's levels against the substrate's, from where a common vacuum level puts them."}, "search": ["the learned potential PET-MAD, with D3's dispersion, relaxed 32 placings, and has a work of separation of 1.17 J/m² for this one", "KF ends, before relaxing and in one cell of its face, in KF, KF at 2.6 Å", "SiC ends, before relaxing and in one cell of its face, in Si₄C₄, Si₄C₄ at 1.5 Å"], "other_endings": [], "bonding": "shortest distance across 1.73 Å (Si–F, the film's atom first); contacts within 1.17 times their covalent radii and 0.7 Å of both atoms' shortest: Si–F 3.6 per nm² at 1.73 Å, C–K 7.2 per nm² at 2.76–2.80 Å, Si–K 3.6 per nm² at 3.41 Å", "structure": {"cell_A": [[3.731, 3.731, 0.0], [-7.462, 7.462, 0.0], [0.0, 0.0, 50.4]], "symbols": "K F K F K F K F K F K F K F K F K F K F K F K F K F K F K F K F K F K F K F K F K F K F K F K F K F K F K F K F Si Si Si Si C C C C Si Si Si Si C C C C Si Si Si Si C C C C Si Si Si Si C C C C Si Si Si Si C C C C Si Si Si Si C C C C Si Si Si Si C C C C Si Si Si Si C C C C Si Si Si Si C C C C Si Si Si Si C C C C Si Si Si Si C C C C Si Si Si Si C C C C", "substrate_atoms": 56, "positions_from_the_learned_potential_A": [[0.0, 7.46, 7.45], [-1.87, 5.6, 7.48], [-1.86, 5.6, 10.1], [-3.73, 3.74, 10.09], [-3.73, 3.73, 12.74], [-1.87, 5.6, 12.74], [-1.87, 5.6, 15.38], [-3.73, 3.73, 15.38], [-3.73, 3.73, 18.02], [-1.87, 5.6, 18.02], [-1.83, 5.62, 20.55], [-3.7, 3.76, 20.81], [-3.54, 3.82, 23.54], [-1.58, 6.09, 24.63], [-3.73, 7.46, 7.45], [-1.87, 9.33, 7.48], [-5.59, 5.6, 10.1], [-3.73, 7.47, 10.09], [-3.73, 7.46, 12.74], [-1.87, 9.33, 12.74], [-1.87, 9.33, 15.38], [-3.73, 7.46, 15.38], [-3.73, 7.46, 18.02], [-1.87, 9.33, 18.02], [-5.56, 5.62, 20.64], [-3.7, 7.49, 20.76], [-3.52, 7.47, 23.42], [-5.46, 5.67, 23.18], [-3.73, 11.19, 7.45], [-5.6, 9.33, 7.48], [-5.59, 9.34, 10.1], [0.0, 0.01, 10.09], [0.0, 0.0, 12.74], [1.87, 1.87, 12.74], [1.87, 1.87, 15.38], [0.0, 0.0, 15.38], [0.0, 0.0, 18.02], [1.87, 1.87, 18.02], [-5.62, 9.3, 20.55], [-3.76, 11.16, 20.81], [-3.79, 11.02, 23.54], [1.39, 1.61, 24.63], [0.0, 3.73, 7.45], [1.87, 5.6, 7.48], [-1.86, 1.87, 10.1], [0.0, 3.74, 10.09], [0.0, 3.73, 12.74], [1.87, 5.6, 12.74], [-1.87, 1.87, 15.38], [0.0, 3.73, 15.38], [0.0, 3.73, 18.02], [-1.87, 1.87, 18.02], [1.84, 5.56, 20.64], [-0.03, 3.7, 20.76], [0.01, 3.55, 23.42], [1.81, 5.48, 23.19], [-7.11, 7.36, 42.72], [0.12, 7.12, 42.72], [-2.74, 8.02, 42.7], [-0.54, 2.76, 42.7], [-2.26, 9.71, 42.95], [-2.23, 2.28, 42.94], [-1.59, 6.68, 42.86], [0.8, 1.61, 42.86], [-5.46, 9.21, 41.47], [-1.73, 5.48, 41.47], [-4.83, 6.1, 41.49], [1.38, 4.85, 41.49], [-4.1, 7.82, 41.46], [-0.34, 4.12, 41.46], [-3.44, 4.73, 41.46], [2.75, 3.46, 41.46], [-7.31, 7.34, 39.88], [-3.59, 3.6, 39.88], [-2.97, 7.96, 39.88], [-0.48, 2.99, 39.88], [-5.92, 5.95, 39.91], [-2.2, 2.22, 39.91], [-1.58, 6.56, 39.89], [0.92, 1.6, 39.89], [-5.45, 9.21, 38.36], [-1.72, 5.47, 38.36], [-4.84, 6.09, 38.37], [1.39, 4.86, 38.37], [-4.07, 7.82, 38.37], [-0.34, 4.09, 38.37], [-3.44, 4.7, 38.37], [2.78, 3.47, 38.37], [-7.32, 7.34, 36.83], [-3.59, 3.61, 36.83], [-2.97, 7.96, 36.83], [-0.48, 2.99, 36.83], [-5.93, 5.95, 36.83], [-2.2, 2.22, 36.83], [-1.58, 6.56, 36.83], [0.92, 1.6, 36.83], [-5.45, 9.21, 35.3], [-1.72, 5.47, 35.3], [-4.83, 6.09, 35.3], [1.39, 4.85, 35.3], [-4.07, 7.82, 35.3], [-0.34, 4.09, 35.3], [-3.44, 4.7, 35.3], [2.78, 3.46, 35.3], [-7.32, 7.34, 33.77], [-3.59, 3.61, 33.77], [-2.97, 7.96, 33.77], [-0.48, 2.99, 33.76], [-5.93, 5.95, 33.77], [-2.2, 2.22, 33.77], [-1.58, 6.56, 33.77], [0.92, 1.6, 33.77], [-5.45, 9.21, 32.23], [-1.72, 5.47, 32.23], [-4.83, 6.09, 32.23], [1.39, 4.85, 32.23], [-4.07, 7.82, 32.23], [-0.34, 4.09, 32.23], [-3.44, 4.7, 32.23], [2.78, 3.46, 32.23], [-7.32, 7.34, 30.7], [-3.59, 3.61, 30.7], [-2.97, 7.96, 30.7], [-0.47, 2.99, 30.69], [-5.94, 5.95, 30.71], [-2.2, 2.23, 30.7], [-1.58, 6.57, 30.69], [0.92, 1.6, 30.69], [-5.45, 9.2, 29.15], [-1.72, 5.47, 29.15], [-4.83, 6.09, 29.19], [1.39, 4.85, 29.19], [-4.06, 7.82, 29.16], [-0.34, 4.08, 29.16], [-3.45, 4.7, 29.18], [2.79, 3.47, 29.18], [-7.34, 7.35, 27.61], [-3.6, 3.63, 27.61], [-2.97, 7.96, 27.58], [-0.48, 2.99, 27.58], [-2.23, 9.69, 27.62], [-2.2, 2.25, 27.62], [-1.57, 6.59, 27.6], [0.89, 1.59, 27.6], [-5.35, 9.2, 26.16], [-1.72, 5.37, 26.17], [-4.59, 6.16, 26.4], [1.33, 4.61, 26.4], [-4.11, 7.86, 26.12], [-0.37, 4.13, 26.13], [-3.45, 4.8, 26.21], [2.68, 3.47, 26.2]], "relaxed_positions_A": [[0.0, 7.46, 7.45], [-1.87, 5.6, 7.48], [-1.86, 5.6, 10.1], [-3.73, 3.74, 10.09], [-3.73, 3.73, 12.74], [-1.87, 5.6, 12.74], [-1.87, 5.6, 15.38], [-3.73, 3.73, 15.38], [-3.73, 3.73, 18.02], [-1.87, 5.6, 18.02], [-1.82, 5.61, 20.61], [-3.68, 3.74, 20.7], [-3.51, 3.79, 23.62], [-1.6, 6.08, 24.6], [-3.73, 7.46, 7.45], [-1.87, 9.33, 7.48], [-5.59, 5.6, 10.1], [-3.73, 7.47, 10.09], [-3.73, 7.46, 12.74], [-1.87, 9.33, 12.74], [-1.87, 9.33, 15.38], [-3.73, 7.46, 15.38], [-3.73, 7.46, 18.02], [-1.87, 9.33, 18.02], [-5.54, 5.61, 20.65], [-3.68, 7.48, 20.68], [-3.51, 7.47, 23.46], [-5.44, 5.66, 23.11], [-3.73, 11.19, 7.45], [-5.6, 9.33, 7.48], [-5.59, 9.34, 10.1], [0.0, 0.01, 10.09], [0.0, 0.0, 12.74], [1.87, 1.87, 12.74], [1.87, 1.87, 15.38], [0.0, 0.0, 15.38], [0.0, 0.0, 18.02], [1.87, 1.87, 18.02], [-5.6, 9.29, 20.61], [-3.74, 11.15, 20.7], [-3.77, 10.99, 23.62], [1.4, 1.61, 24.6], [0.0, 3.73, 7.45], [1.87, 5.6, 7.48], [-1.86, 1.87, 10.1], [0.0, 3.74, 10.09], [0.0, 3.73, 12.74], [1.87, 5.6, 12.74], [-1.87, 1.87, 15.38], [0.0, 3.73, 15.38], [0.0, 3.73, 18.02], [-1.87, 1.87, 18.02], [1.86, 5.55, 20.65], [-0.01, 3.69, 20.68], [0.01, 3.53, 23.46], [1.82, 5.45, 23.11], [-7.12, 7.37, 42.75], [0.12, 7.13, 42.75], [-2.75, 8.03, 42.73], [-0.55, 2.77, 42.73], [-2.27, 9.72, 42.97], [-2.24, 2.29, 42.97], [-1.6, 6.69, 42.89], [0.79, 1.62, 42.89], [-5.47, 9.22, 41.49], [-1.74, 5.49, 41.49], [-4.84, 6.11, 41.52], [1.37, 4.86, 41.52], [-4.11, 7.83, 41.49], [-0.35, 4.13, 41.48], [-3.45, 4.74, 41.48], [2.74, 3.47, 41.48], [-7.32, 7.35, 39.91], [-3.6, 3.61, 39.91], [-2.98, 7.97, 39.91], [-0.48, 2.99, 39.91], [-5.93, 5.96, 39.93], [-2.21, 2.22, 39.93], [-1.59, 6.57, 39.92], [0.91, 1.61, 39.92], [-5.46, 9.22, 38.39], [-1.73, 5.48, 38.39], [-4.84, 6.1, 38.39], [1.38, 4.87, 38.39], [-4.08, 7.83, 38.39], [-0.35, 4.1, 38.39], [-3.45, 4.71, 38.39], [2.77, 3.48, 38.39], [-7.33, 7.35, 36.86], [-3.6, 3.62, 36.86], [-2.98, 7.97, 36.86], [-0.49, 3.0, 36.86], [-5.94, 5.96, 36.86], [-2.21, 2.23, 36.86], [-1.59, 6.57, 36.86], [0.91, 1.61, 36.86], [-5.46, 9.21, 35.32], [-1.73, 5.48, 35.32], [-4.84, 6.1, 35.32], [1.38, 4.86, 35.32], [-4.08, 7.83, 35.32], [-0.35, 4.09, 35.32], [-3.45, 4.71, 35.32], [2.77, 3.47, 35.32], [-7.33, 7.35, 33.79], [-3.6, 3.62, 33.79], [-2.98, 7.97, 33.79], [-0.49, 3.0, 33.79], [-5.94, 5.96, 33.79], [-2.21, 2.23, 33.79], [-1.59, 6.57, 33.79], [0.91, 1.61, 33.79], [-5.46, 9.21, 32.26], [-1.73, 5.48, 32.26], [-4.84, 6.1, 32.26], [1.38, 4.86, 32.26], [-4.08, 7.83, 32.26], [-0.35, 4.09, 32.26], [-3.45, 4.71, 32.26], [2.77, 3.47, 32.26], [-7.33, 7.35, 30.72], [-3.6, 3.62, 30.72], [-2.98, 7.97, 30.71], [-0.48, 3.0, 30.71], [-5.95, 5.96, 30.72], [-2.21, 2.24, 30.72], [-1.59, 6.58, 30.71], [0.91, 1.61, 30.71], [-5.46, 9.21, 29.17], [-1.73, 5.48, 29.17], [-4.84, 6.11, 29.21], [1.38, 4.86, 29.21], [-4.07, 7.83, 29.18], [-0.35, 4.09, 29.18], [-3.46, 4.71, 29.2], [2.78, 3.47, 29.2], [-7.35, 7.37, 27.63], [-3.62, 3.64, 27.63], [-2.98, 7.97, 27.6], [-0.49, 3.0, 27.6], [-2.25, 9.7, 27.64], [-2.22, 2.27, 27.64], [-1.59, 6.6, 27.61], [0.88, 1.6, 27.61], [-5.36, 9.21, 26.18], [-1.73, 5.38, 26.18], [-4.62, 6.17, 26.41], [1.31, 4.64, 26.41], [-4.12, 7.87, 26.12], [-0.39, 4.14, 26.12], [-3.46, 4.83, 26.22], [2.66, 3.48, 26.22]], "largest_force_eV_per_A": 0.069}, "notes_on_the_results": {"warnings": ["The joined cell has rearranged, moving an atom of F in KF by 1.4 Å, and another search could end elsewhere."]}, "run_times": ["structure search with the learned potential PET-MAD and D3 (152 atoms): 460 s on 16 vCPUs (AMD EPYC).", "r²SCAN+rVV10 potentials and edges of a bulk crystal in our DFT code, 2 runs (2 to 8 atoms): 5 to 9 s each on 16 vCPUs (AMD EPYC).", "HSE06 band edges of a bulk crystal in our DFT code, 2 runs (2 to 8 atoms): 5 to 6 s each on 16 vCPUs (AMD EPYC).", "r²SCAN+rVV10 relaxation of a slab in our DFT code (152 atoms): 975 s on 16 vCPUs (Intel Xeon).", "r²SCAN+rVV10 single point of a slab in our DFT code, 3 runs (56 to 152 atoms): 16 to 61 s each on 16 vCPUs (AMD EPYC).", "r²SCAN+rVV10 relaxation of a slab in our DFT code, 2 runs (56 to 96 atoms): 27 to 155 s each on 16 vCPUs (AMD EPYC, Intel Xeon)."]}